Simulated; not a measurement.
{"property": "nucleation of a metal on a surface: a small cluster, flat against heaped", "metal": "Sb", "atoms": 2, "substrate": "monolayer 1T-SnS₂", "series": ["Sb clusters on monolayer 1T-SnS₂, by the number of atoms", "Clusters of 2 atoms on monolayer 1T-SnS₂, by the metal", "Clusters of 2 Sb atoms, by the substrate"], "slab": "It's one free-standing layer. Its cell has 48 atoms.", "method": "Plane-wave PAW DFT, with a dipole correction, a 2×2 k-mesh and 0.03 eV of Gaussian smearing, from which the energies are extrapolated to none. r²SCAN+rVV10 (cutoff 450 eV) chose the structures. PBEsol (420 eV) and rev-vdW-DF2 (420 eV) relaxed those again wherever they give a value, with no wider search. Each of these has its own lattice constant. HSE06+D3(BJ) (420 eV) gives single points on r²SCAN+rVV10's structures. In the DFT code each final energy had a search for lower electronic states with collinear spins, which doesn't try every magnetic order. There is no spin–orbit, zero-point or thermal term, and no vibrations were calculated. The free atom is in each method's lowest state, which needn't be the real atom's.", "search": "The learned potentials PET-MAD-S v1.6.0 and PET-OMat-S v1.0.0 (with D3) and a third one relaxed 350 random, grown and altered starts, and any that split or came within 4.3 Å of its periodic image was dropped. r²SCAN+rVV10 at 450 eV on a 1×1 k-mesh shifted off Γ began to relax 12 of their low structures, and went on with 7, of which 3 had the full settings. A potential also chose some of the relaxations' steps, but every structure here ends on DFT's own forces (at most 0.06 eV/Å, or 0.08 in the other relaxed methods).", "definitions": "A cluster is heaped if an atom sits on top of others, or stands over 1.2 Å above one and clearly further from the slab, so an upright one counts. Any other is called flat, and can be tilted, puckered or even three-dimensional. Either may be a saddle. One under which a bond of the slab has parted counts apart, as reacted. Reactions, alloying and defects weren't searched for. But for their difference, the energies are of the lower of flat and heaped, and a positive binding is a gain.", "known_errors": "This method missed our own marks against measurements. In r²SCAN+rVV10, dimers' binding on metals had a median error of 47% (0.09 eV; always guessing the measured median gives 34%), too strong in 6 of 14, with the right sign in 10 of 11 changes over 0.1 eV. Lone atoms' binding, nearly all on metals, had a median error of 26% (0.53 eV; always guessing the measured median gives 15%), too strong in 21 of 26, with the right sign in 48 of 62 changes over 0.1 eV. Whether the flat cluster of six is the lower gave the observed wetting in 50 of 59 pairs, and wrongly said 'wets' in 9 and 'does not wet' in 0, while guessing that metals alone are wetted gets 50. No nitride, silica or passivated face was among these. A search of twice the effort from another seed, on 25 random pairs of this sort, ended over 0.1 eV lower for 8 of 129 structures and as much higher for 1 (by at most 1.2 eV, or 11% of that one's binding against free atoms). It found 6 forms that the first hadn't, and missed 3. With a denser mesh (and a metal one layer thicker) or a wider sheet, the binding per atom of 12 clusters of four against free atoms moved by at most 0.09 eV (2%). Heaped less flat moved by at most 0.11 eV (10% of its mean size), but for one case whose new search missed the lowest heap, by 2.0 eV.", "energies_eV": {"heaped less flat, for the whole cluster (positive if flat is lower)": {"r²SCAN+rVV10": 0.01, "PBEsol": 0.43, "rev-vdW-DF2": 0.34, "HSE06+D3(BJ)": 0.1}, "binding per atom, against lone adatoms": {"r²SCAN+rVV10": 0.74, "PBEsol": 0.51, "rev-vdW-DF2": 0.46, "HSE06+D3(BJ)": 0.81}, "binding of the last atom, against a lone adatom": {"r²SCAN+rVV10": 1.47, "PBEsol": 1.01, "rev-vdW-DF2": 0.91, "HSE06+D3(BJ)": 1.61}, "binding per atom, against free atoms": {"r²SCAN+rVV10": 1.53, "PBEsol": 2.06, "rev-vdW-DF2": 1.96, "HSE06+D3(BJ)": 1.65}}, "agreement_on_the_sign": {"heaped less flat, for the whole cluster (positive if flat is lower)": "too close to tell, as a value is within 0.05 eV of zero", "binding per atom, against lone adatoms": "all 4 methods agree"}, "structures_in_r²SCAN+rVV10": {"surface_cell_ang": [[14.62, 0.0], [7.31, 12.66]], "flat": {"shape": "a line", "raised_atoms": 0, "distances_between_neighbours_ang": [2.72], "each_atom's_nearest_in_the_slab_ang": ["S 2.46", "S 2.47"], "heights_over_the_clean_slab's_highest_atom_but_H_ang": [2.23, 2.32], "largest_move_of_a_slab_atom_but_H_ang": 0.15, "bader_charge_e": 0.67, "atoms'_Hirshfeld_moments_muB": [0.0, 0.0], "moment_of_the_cell_muB": 0.0, "highest_filled_and_lowest_empty_level_on_the_mesh_from_the_vacuum_eV": [-4.91, -4.84], "binding_within_the_cluster_lifted_off_and_frozen_eV": 2.52, "binding_of_that_frozen_cluster_to_the_slab_eV": 0.55, "distance_to_its_periodic_image_ang": 12.3, "atoms_from_its_middle_ang": ["Sb 0.07 1.36 -0.04", "Sb -0.07 -1.36 0.04"], "nearest_slab_atoms_ang": ["S 1.03 1.42 -2.31", "S -0.75 -1.77 -2.30"]}, "heaped": {"shape": "a line", "raised_atoms": 1, "distances_between_neighbours_ang": [2.48], "each_atom's_nearest_in_the_slab_ang": ["S 5.13", "S 3.72"], "heights_over_the_clean_slab's_highest_atom_but_H_ang": [4.96, 3.17], "largest_move_of_a_slab_atom_but_H_ang": 0.01, "bader_charge_e": 0.05, "atoms'_Hirshfeld_moments_muB": [0.0, 0.0], "moment_of_the_cell_muB": 0.0, "highest_filled_and_lowest_empty_level_on_the_mesh_from_the_vacuum_eV": [-6.0, -5.14], "binding_within_the_cluster_lifted_off_and_frozen_eV": 2.82, "binding_of_that_frozen_cluster_to_the_slab_eV": 0.23, "distance_to_its_periodic_image_ang": 13.1, "atoms_from_its_middle_ang": ["Sb 0.85 0.13 0.90", "Sb -0.85 -0.13 -0.90"], "nearest_slab_atoms_ang": ["S 0.80 -1.18 -4.07", "S -1.03 1.99 -4.06", "S -2.87 -1.18 -4.07"]}}, "states_in_HSE06+D3(BJ)": {"flat": {"moment_of_the_cell_muB": 0.0, "highest_filled_and_lowest_empty_level_on_the_mesh_from_the_vacuum_eV": [-4.92, -4.68]}, "heaped": {"moment_of_the_cell_muB": 0.0, "highest_filled_and_lowest_empty_level_on_the_mesh_from_the_vacuum_eV": [-6.16, -4.94]}, "clean slab": {"band_edges_from_the_vacuum_on_a_3x3_mesh_through_Gamma_eV": [-7.41, -4.94]}, "D3's_part_of_heaped_less_flat_which_can_jump_with_coordination_eV": 0.47}, "lone_adatom": {"binding_against_the_free_atom_eV": {"r²SCAN+rVV10": 0.8, "PBEsol": 1.55, "rev-vdW-DF2": 1.5, "HSE06+D3(BJ)": 0.85}, "in_r²SCAN+rVV10": {"each_atom's_nearest_in_the_slab_ang": ["S 2.45, S 2.45"], "heights_over_the_clean_slab's_highest_atom_but_H_ang": [1.74], "largest_move_of_a_slab_atom_but_H_ang": 0.25, "bader_charge_e": 0.73, "atoms'_Hirshfeld_moments_muB": [0.0], "moment_of_the_cell_muB": -0.5, "work_function_eV": 4.91}}, "free_atom's_unpaired_electrons": {"r²SCAN+rVV10": 3.0, "PBEsol": 3.0, "rev-vdW-DF2": 3.0, "HSE06+D3(BJ)": 3.0}, "clean_slab_in_r²SCAN+rVV10": {"band_edges_from_the_vacuum_on_a_3x3_mesh_through_Gamma_eV": [-7.12, -5.16]}, "run_times": ["relaxations with a learned potential, and not DFT, 6 runs (49 to 50 atoms): 1 to 9 s each on one shared H100.", "search for a cluster's structures on the learned potential PET-MAD-S v1.6.0, 2 runs (49 to 50 atoms): 65 to 105 s each on 8 vCPUs (Intel Xeon).", "search for a cluster's structures on the learned potential PET-OMat-S v1.0.0, 2 runs (49 to 50 atoms): 36 to 133 s each on 8 vCPUs (Intel Xeon).", "r²SCAN+rVV10 points of a first look at a cluster, in the DFT code, 8 runs (49 to 50 atoms): 10 to 13 s each on one H100.", "r²SCAN+rVV10 points of a first look at a cluster (first steps chosen on PET-MAD-S v1.6.0, corrected to them), in the DFT code, 4 runs (49 to 50 atoms): 17 to 44 s each on one H100.", "r²SCAN+rVV10 points of a first look at a cluster (first steps chosen on PET-OMat-S v1.0.0, corrected to them), in the DFT code, 8 runs (49 to 50 atoms): 15 to 18 s each on one H100.", "r²SCAN+rVV10 points that relax a cluster (first steps chosen on PET-MAD-S v1.6.0, corrected to them), in the DFT code, 2 runs (49 to 50 atoms): 20 to 22 s each on one H100.", "r²SCAN+rVV10 points that relax a cluster (first steps chosen on PET-OMat-S v1.0.0, corrected to them), in the DFT code, 3 runs (49 to 50 atoms): 13 to 16 s each on one H100.", "r²SCAN+rVV10 points that relax a cluster, in the DFT code, 3 runs (49 to 50 atoms): 8 to 9 s each on one H100.", "r²SCAN+rVV10 points that relax a cluster, with the search for lower states (first steps chosen on PET-MAD-S v1.6.0, corrected to them), in the DFT code, 2 runs (49 to 50 atoms): 29 to 30 s each on one H100.", "r²SCAN+rVV10 points that relax a cluster, with the search for lower states (first steps chosen on PET-OMat-S v1.0.0, corrected to them), in the DFT code, 3 runs (49 to 50 atoms): 21 to 25 s each on one H100.", "PBEsol points that relax a cluster, with the search for lower states (first steps chosen on PET-MAD-S v1.6.0, corrected to them), in the DFT code, 2 runs (49 to 50 atoms): 25 to 29 s each on one H100.", "rev-vdW-DF2 points that relax a cluster, with the search for lower states (first steps chosen on PET-MAD-S v1.6.0, corrected to them), in the DFT code, 2 runs (49 to 50 atoms): 25 to 27 s each on one H100.", "HSE06+D3(BJ) single point of a cluster on its slab, with the search for lower states, in the DFT code, 3 runs (49 to 50 atoms): 29 to 36 s each on one H100.", "r²SCAN+rVV10 single points of a cluster lifted off its slab, with the search for lower states, in the DFT code, 2 runs (2 atoms): 9 s each on one H100.", "PBEsol points that relax a cluster, with the search for lower states (first steps chosen on PET-OMat-S v1.0.0, corrected to them), in the DFT code (50 atoms): 23 s on one H100.", "rev-vdW-DF2 points that relax a cluster, with the search for lower states (first steps chosen on PET-OMat-S v1.0.0, corrected to them), in the DFT code (50 atoms): 21 s on one H100.", "r²SCAN+rVV10 scan of a sheet's lattice constant in the DFT code (3 atoms): 14 s on 8 vCPUs (AMD EPYC).", "r²SCAN+rVV10 relaxation of a clean slab (48 atoms): 75 s on 16 vCPUs (AMD EPYC).", "test of whether clusters break a slab's bonds, on the learned potential PET-MAD-S v1.6.0 (52 atoms): 64 s on 4 vCPUs (Intel Xeon).", "test of whether clusters break a slab's bonds, on the learned potential PET-OMat-S v1.0.0 (52 atoms): 54 s on 4 vCPUs (Intel Xeon).", "drawing of a cluster's random starts, 14 runs (49 to 54 atoms): 2 to 4 s each on 4 vCPUs (AMD EPYC, Intel Xeon).", "PBEsol scan of a sheet's lattice constant in the DFT code (3 atoms): 15 s on 8 vCPUs (AMD EPYC).", "PBEsol relaxation of a clean slab, 2 runs (48 atoms): 13 to 287 s each on 16 vCPUs (AMD EPYC, Intel Xeon).", "rev-vdW-DF2 scan of a sheet's lattice constant in the DFT code (3 atoms): 21 s on 8 vCPUs (AMD EPYC).", "rev-vdW-DF2 relaxation of a clean slab, 2 runs (48 atoms): 18 to 114 s each on 16 vCPUs (AMD EPYC, Intel Xeon 6975P-C).", "r²SCAN+rVV10 single point of a clean slab, with the search for lower states, in the DFT code (48 atoms): 62 s on 16 vCPUs (AMD EPYC).", "r²SCAN+rVV10 states of a free atom in the DFT code (1 atoms): 40 s on 8 vCPUs (AMD EPYC).", "r²SCAN+rVV10 single point of a clean slab, for its band edges, in the DFT code (48 atoms): 9 s on one H200.", "PBEsol single point of a clean slab, with the search for lower states, in the DFT code (48 atoms): 36 s on 16 vCPUs (AMD EPYC).", "PBEsol states of a free atom in the DFT code (1 atoms): 12 s on 8 vCPUs (AMD EPYC).", "rev-vdW-DF2 single point of a clean slab, with the search for lower states, in the DFT code (48 atoms): 49 s on 16 vCPUs (AMD EPYC).", "rev-vdW-DF2 states of a free atom in the DFT code (1 atoms): 35 s on 8 vCPUs (Intel Xeon).", "HSE06+D3(BJ) single point of a clean slab, with the search for lower states, in the DFT code (48 atoms): 22 s on one H200.", "HSE06+D3(BJ) states of a free atom in the DFT code (1 atoms): 36 s on 8 vCPUs (Intel Xeon).", "HSE06+D3(BJ) single point of a clean slab, for its band edges, in the DFT code (48 atoms): 7 s on one H200."]}